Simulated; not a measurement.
{"reaction": "MoO2Br2 + Si(NH2)4 → MoO(NHSi(NH2)3)(OH)Br2", "site": "Si(NH2)4 stands for an amino group. The surface is silicon nitride.", "what": "Addition across Mo=O. It breaks H–N, and makes Mo–N and H–O.", "about": "In area-selective deposition, unwanted growth often starts at a few sites or flaws of the surface that should stay bare. This is one first reaction at such a site, of a precursor, a fragment of one, an inhibitor, a co-reactant or a by-product. The second reactant is a small molecule that stands for one site of a surface, and its other groups only cap the bonds that would go on into the solid. It's free in the gas, so it lacks the solid's stiffness, crowding and neighbouring sites, and a cap that bends round and binds can set a value or a trend. Each molecule is taken as a monomer, though some dimerise, as many of Al's do. The entropies and rates are those of two free molecules, so they don't give a chance of sticking to a surface. The reaction was listed by rule, so the same pair may react faster in another way, and its molecules may never have been made. A complex may be held by a cap, and needn't be the lowest. Formulas show which atoms were joined at the start, and no multiple bonds.", "method": {"program": "PySCF 2.15.1, in Gaussian basis sets with density fitting. Elements beyond Kr have scalar-relativistic core potentials, and lighter ones no relativity.", "search": "The learned potential OrbMol-v2 searched each molecule's shapes, conformers and spins. It sought the path from random guesses with the bonds half made, and by drawing the free molecules together, and followed each saddle down on both sides. Isomers of one complex are taken to interconvert freely.", "structures": "The lowest few forms of each molecule and the lowest path's saddles were relaxed in ωB97X-D3(BJ), in def2-TZVP with def2-SVP on C and H. So were that path's intermediates, and the reactants' complex and the deepest one where the potential binds them by over 34 kJ/mol, in one whole spin. That functional also gave the harmonic vibrations (by finite differences), the dipoles, the Mayer bond orders and the Hirshfeld charges, whose free atoms are spherical, spin-restricted Hartree–Fock ones. A structure that is marked as repeated is ωB97X-V's instead, as are its vibrations.", "energies": "Single points on those structures in def2-TZVPD, with no counterpoise correction. ωB97M-V is the main method, and each molecule has the spin that is lowest in it. Open shells are unrestricted, and so is a singlet saddle, pair's complex or molecule with a partly filled d shell, where ωB97X-D3(BJ) finds that lower. Those states were tested for stability only in that functional, from which the others start. The d⁰ molecules of Cr, Ru and Os were tested too, unless a doubt says otherwise, but are taken as open shells only where all four functionals prefer that by 8 kJ/mol or more, since exact exchange favours it. Other singlet molecules are restricted and untested. r²SCAN has no exact exchange, and usually puts barriers too low. Spin–orbit coupling is left out, but for the levels of free O, OH and halogen atoms, which are from separate first-order PBE0 runs in our DFT code.", "thermal_terms": "Ideal gases at 1 bar, of rigid rotors with unscaled harmonic vibrations, each in one conformer. The entropy of modes under about 100 cm⁻¹ is damped by Grimme's formula. All the methods share these terms.", "rates": "Transition-state theory from the free reactants over each saddle, with Eckart's tunnelling. That is in series with their meeting, as hard spheres 5 Å across, and with the products' parting, by detailed balance with such a meeting (or for a single product, with its falling apart at kT/h). They're forward rates, in the limit of high pressure, with any complex in a steady state. An error of 10 kJ/mol changes one eightfold at 300 °C. The shared entropies' error can be tenfold too, and isn't in the spread."}, "known_errors": ["Against measurements on small molecules, ωB97M-V missed three of our five marks. Its reaction enthalpies are off by 7 kJ/mol on average (8%) in 27 cases with no transition metal, which passed, and by 20 (24%) in 14 with one, which missed. Its 16 rates of abstraction are off threefold on average, which passed. Its 12 other rates are off twentyfold, and their changes between like cases by 106%, which missed. The worst are its only two of transition metals: Ti(NMe2)4 with NH3 is ten million times too slow, for no known reason, and Fe(CO)4 with H2, which changes spin, 20,000 times too fast. Its 20 activation energies are off by 7 kJ/mol (42%), which missed. In that order CCSD(T), which lacks that Ti case, is off by 6%, 16%, elevenfold, eightfold and 21%. Four more cases have no calculated rate. Nearly all the rates are of silanes and germanes, and none is of Mo, W, Ru, Rh or Ir, nor of an exchange between centres, a silylation, an addition to an oxo or a transfer of O.", "In 47 random cases with a rate, most of them small, a separate search from other random starts gave one over ten times higher in 1 (2%), by 300,000 times, and over ten times lower in 2.", "DFT refines only the potential's lowest saddle for a stage, unless that fails. ", "No site's model was checked against a measurement on a surface. So a small difference between two sites may be chance."], "molecules": {"MoO2Br2": {"spin": "singlet", "charges_e": ["Mo +0.83"], "dipole_D": 1.25, "symmetry_number": 2}, "Si(NH2)4": {"spin": "singlet", "reacting_bonds": ["H–N 1.01 Å, order 0.95"], "dipole_D": 0.01, "symmetry_number": 4}, "MoO(NHSi(NH2)3)(OH)Br2": {"repeated": "So it was repeated in ωB97X-V, which gave any structure and vibrations here. ", "spin": "singlet", "reacting_bonds": ["Mo–N 1.90 Å, order 1.20", "H–O 0.97 Å, order 0.93"], "charges_e": ["Mo +0.84"], "dipole_D": 7.82, "symmetry_number": 1}}, "the_parted_bond_in_the_product": "H–N 3.75 Å, order 0.00", "reaction_enthalpy_at_298_K_kJ_mol": {"ωB97M-V": -36.5, "PW6B95-D3(BJ)": -38.1, "PBE0-D3(BJ)": -38.7, "r²SCAN-D4": -32.3, "range": "6.4 kJ/mol, 18% of their mean size", "signs": "agree"}, "of_which_zero_point_kJ_mol": 3.4, "reaction_entropy_at_298_K_J_mol_K": -173.1, "ωB97M-V_reaction_free_energy_at_1_bar_kJ_mol": {"100 °C": 28.9, "200 °C": 47.1, "300 °C": 65.2, "400 °C": 83.2}, "paths": [{"whole_spin": "singlet", "tries": 224, "path": "The lowest found. A lower one may exist.", "stages": [{"repeated": "So it was repeated in ωB97X-V, which gave any structure and vibrations here. ", "saddle_between": "the reactants' complex and the product, by descents on the potential, whose saddle is like this one", "imaginary_mode_cm-1": "1070i", "enthalpy_over_the_free_reactants_at_298_K_kJ_mol": {"ωB97M-V": 55.5, "PW6B95-D3(BJ)": 50.0, "PBE0-D3(BJ)": 44.4, "r²SCAN-D4": 44.5, "range": "11.1 kJ/mol, 23% of their mean size", "signs": "agree"}, "of_which_zero_point_kJ_mol": -4.7, "entropy_at_298_K_J_mol_K": -185.4, "parting": ["H–N 1.46 Å, order 0.24"], "forming": ["Mo–N 2.19 Å, order 0.68", "H–O 1.10 Å, order 0.64"], "other_bonds_between_the_two": ["Mo–N 2.45 Å, order 0.35"], "charge_on_the_first_reactants_atoms_e": -0.13, "structure_Å": "Mo 0.00 0.00 0.00; Br -0.04 2.11 1.21; Br -1.21 0.77 -2.08; O 1.31 -0.95 0.79; O -1.36 -0.75 0.57; N 1.84 1.07 -1.22; H 1.56 1.96 -1.64; H 2.63 1.25 -0.61; Si 2.02 -0.31 -2.34; N 1.70 0.22 -3.92; H 2.03 -0.32 -4.70; H 0.84 0.71 -4.14; N 3.57 -1.02 -2.35; H 4.36 -0.63 -2.84; H 3.81 -1.77 -1.73; N 0.94 -1.34 -1.46; H 0.34 -1.98 -1.97; H 1.50 -1.52 -0.13"}], "lowest_complexes_found": [{"what": "the reactants' complex", "enthalpy_over_the_free_reactants_at_298_K_kJ_mol": {"ωB97M-V": -110.2, "PW6B95-D3(BJ)": -106.6, "PBE0-D3(BJ)": -104.4, "r²SCAN-D4": -92.8, "range": "17.4 kJ/mol, 17% of their mean size", "signs": "agree"}, "entropy_at_298_K_J_mol_K": -186.4, "parting": ["H–N 1.01 Å, order 0.92"], "forming": ["Mo–N 2.39 Å, order 0.34", "H–O 3.14 Å, order 0.00"], "other_bonds_between_the_two": ["Mo–N 2.39 Å, order 0.34"], "charge_on_the_first_reactants_atoms_e": -0.29}]}], "rates": {"°C": [100, 200, 300, 400], "log10_rate_constant_cm3_per_molecule_and_s": {"ωB97M-V": [-23.6, -22.0, -20.9, -20.1], "PW6B95-D3(BJ)": [-22.8, -21.4, -20.4, -19.7], "PBE0-D3(BJ)": [-22.1, -20.8, -19.9, -19.3], "r²SCAN-D4": [-22.1, -20.8, -19.9, -19.3], "range": [1.5, 1.2, 1.0, 0.8]}, "ωB97M-V_log10_chance_per_collision": [-14.0, -12.5, -11.4, -10.7], "ωB97M-V_limited_at_300_°C_by": "a saddle", "ωB97M-V_tunnelling_factor_at_the_highest_saddle": [2.2, 1.6, 1.4, 1.3]}, "doubts": ["Some of these results are doubtful; see the notes after them."], "notes_on_the_results": {"doubts": ["In the product the new group has bent back and binds the metal again (Mo–N 2.48 Å, order 0.34), which lowers its enthalpy and entropy. A surface may not allow that, unless it's by a neighbouring group of the site itself.", "The highest saddle is also held by another of the model's groups (Mo–N 2.45 Å, order 0.35). Unless that is a neighbouring group of the site itself, a surface may not offer it, so the saddle may lie too low."]}, "run_times": ["search over shapes, conformers and spins, with the learned potential OrbMol-v2, 3 runs (5 to 18 atoms): 17 to 102 s each on 4 vCPUs (AMD EPYC).", "ωB97X-D3(BJ) relaxations and vibrations, and single points in four functionals, in PySCF, 2 runs (5 to 13 atoms): 249 to 280 s each on 8 vCPUs (AMD EPYC).", "ωB97X-D3(BJ) relaxations and vibrations, and single points in four functionals, in PySCF (18 atoms): 3,770 s on 16 vCPUs (AMD EPYC).", "search for a reaction's path, with the learned potential OrbMol-v2, 2 runs (18 atoms): 527 to 645 s each on 16 vCPUs (AMD EPYC).", "ωB97X-D3(BJ) saddle search and vibrations, and single points in four functionals, in PySCF (18 atoms): 6,172 s on 16 vCPUs (AMD EPYC).", "ωB97X-V saddle search and vibrations, and single points in four functionals, in PySCF (18 atoms): 2,374 s on 32 vCPUs (Intel Xeon).", "ωB97X-D3(BJ) relaxation of a complex, its vibrations, and single points in four functionals, in PySCF (18 atoms): 3,123 s on 16 vCPUs (Intel Xeon).", "ωB97X-V relaxations and vibrations, and single points in four functionals, in PySCF (18 atoms): 2,179 s on 32 vCPUs (AMD EPYC)."]}